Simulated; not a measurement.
{"material": "amorphous Sb₁₆Si₁₀S₆₆.₆Te₇.₄", "family": "chalcogenide glasses", "design": {"Ge": 0, "As": 0, "Sb": 16, "Si": 10, "Ga": 0, "chalcogens": {"S": 90, "Te": 10}}, "nominal_atomic_percent": {"Sb": 16, "Si": 10, "S": 66.6, "Te": 7.4}, "method": "One small cell of this glass. Two learned potentials were used, both NEPs fitted to r²SCAN-D3. The second is the first, fitted further with 1,739 structures of Sb with S, Se or Te. The second quenched this cell from the melt, at the density of its own larger glasses. The first's quench, which is also among the runs, only gave the glass's own record its density. r²SCAN-D3 in the DFT code relaxed the atoms without spin, with the volume held, and HSE06 was run on the result. A gap lies between a cell's highest filled and lowest empty levels at Γ. The gap without tail states leaves about four orbitals per hundred atoms out of each band. The formation energy is from the elements' crystals, with no correction. The quench is many orders of magnitude faster than any real melt's, and the glass has no hydrogen or pores, so a deposited film may be denser or lighter. This composition may crystallise or unmix when it is really melted. The potentials' structures are approximate, which can leave the gaps a little too narrow, and the second's haven't been compared with measurements. No glass with Sb and without Ge was compared with measurements.", "check_against_measurements": "None of these values has been checked against measurements.", "atoms_in_the_cell": {"S": 53, "Sb": 12, "Si": 8, "Te": 6}, "shows_crystalline_order": false, "formation_energy_ev_per_atom": -0.238, "r2scan_gap_ev": null, "r2scan_gap_without_tail_states_ev": 1.994, "hse06_gap_ev": null, "hse06_gap_without_tail_states_ev": 2.586, "relaxation": {"converged": true, "largest_force_left_ev_per_angstrom": 0.018}, "structure_from_the_learned_potential": {"cubic_cell_side_angstrom": 13.137, "positions_angstrom": {"S": [[6.552, 4.676, 3.235], [9.108, 6.723, 12.673], [1.543, 6.518, 8.841], [0.605, 8.966, 0.448], [4.765, 10.604, 2.084], [9.71, 10.683, 10.659], [5.954, 7.479, 8.206], [2.665, 0.125, 10.531], [6.588, 3.83, 7.842], [9.223, 5.833, 1.412], [0.093, 1.639, 9.273], [0.59, 5.014, 2.945], [7.989, 7.056, 5.738], [0.568, 2.979, 0.24], [7.131, 8.198, 2.626], [4.599, 3.027, 5.126], [11.676, 8.953, 0.67], [1.891, 1.711, 3.172], [6.758, 8.945, 10.689], [7.453, 2.3, 12.619], [5.186, 0.712, 2.779], [4.071, 1.369, 6.23], [12.765, 11.287, 2.966], [5.552, 3.269, 9.524], [4.722, 10.086, 0.086], [1.063, 10.222, 5.638], [10.57, 2.265, 7.094], [1.974, 0.909, 8.775], [3.241, 9.329, 7.893], [9.51, 11.281, 2.204], [10.871, 1.481, 3.211], [1.438, 3.984, 6.455], [11.489, 12.112, 8.085], [6.405, 12.399, 10.992], [3.606, 7.379, 2.081], [10.608, 9.281, 5.072], [12.843, 6.854, 5.62], [5.958, 6.136, 0.17], [2.294, 10.958, 7.1], [7.468, 5.837, 11.896], [10.179, 3.708, 11.37], [11.785, 12.233, 12.841], [11.861, 4.75, 10.807], [7.92, 10.799, 7.825], [8.33, 4.761, 8.441], [4.669, 4.978, 10.248], [3.802, 3.848, 1.775], [9.493, 7.783, 8.872], [8.336, 4.028, 4.033], [2.015, 5.993, 12.256], [0.122, 0.846, 5.796], [10.675, 1.726, 11.0], [4.765, 8.88, 5.04]], "Sb": [[7.095, 10.548, 12.524], [9.229, 12.512, 9.062], [2.186, 4.59, 10.26], [10.734, 11.65, 4.336], [1.934, 5.839, 4.891], [12.886, 5.349, 7.661], [5.328, 12.745, 5.037], [12.287, 9.11, 6.815], [8.417, 1.713, 3.113], [11.924, 2.764, 5.05], [5.55, 6.702, 5.906], [12.936, 5.304, 13.046]], "Si": [[12.132, 0.929, 7.582], [8.393, 9.503, 9.458], [7.207, 6.202, 1.87], [3.925, 2.318, 3.233], [1.688, 3.454, 1.948], [11.422, 10.988, 1.331], [5.066, 8.646, 2.934], [7.949, 6.808, 7.842]], "Te": [[9.614, 0.567, 12.86], [5.629, 0.872, 12.603], [1.586, 8.782, 2.65], [1.341, 11.247, 10.9], [7.905, 0.545, 5.64], [3.454, 9.547, 10.363]]}}, "structure_relaxed_by_dft": {"cubic_cell_side_angstrom": 13.137, "positions_angstrom": {"S": [[6.462, 4.775, 3.058], [8.87, 6.277, 12.157], [0.568, 6.753, 9.205], [1.139, 9.18, 1.041], [5.147, 10.811, 1.906], [9.84, 10.596, 10.746], [6.257, 7.659, 8.002], [1.98, 12.558, 10.981], [6.332, 4.059, 7.643], [9.061, 5.353, 0.892], [0.365, 1.718, 9.194], [0.227, 4.909, 3.031], [8.386, 6.865, 5.619], [0.149, 2.888, 0.289], [7.452, 8.119, 2.124], [4.085, 3.273, 5.113], [12.269, 8.849, 1.256], [1.65, 1.61, 3.091], [6.955, 8.805, 10.812], [7.785, 2.11, 12.742], [5.129, 1.108, 2.7], [3.749, 1.465, 6.058], [12.989, 11.578, 3.25], [5.078, 3.855, 9.225], [4.774, 10.306, 13.063], [1.242, 10.774, 5.933], [10.575, 2.064, 7.453], [1.997, 0.435, 9.219], [3.149, 8.842, 7.74], [9.768, 11.07, 2.449], [10.78, 1.638, 3.322], [1.175, 4.192, 6.727], [11.733, 12.017, 8.415], [6.504, 12.452, 10.541], [4.03, 7.48, 2.385], [10.809, 9.637, 5.595], [12.914, 7.153, 5.608], [5.788, 6.134, 12.937], [2.836, 10.813, 7.217], [7.156, 5.398, 11.518], [10.161, 3.277, 11.092], [12.051, 12.12, 13.075], [11.781, 4.448, 10.609], [8.015, 10.678, 7.934], [8.18, 4.682, 8.395], [4.195, 5.724, 9.708], [3.364, 3.981, 1.68], [9.682, 7.67, 8.895], [8.257, 4.05, 3.799], [1.74, 5.977, 12.305], [0.07, 0.82, 5.796], [10.787, 1.304, 11.194], [5.73, 9.413, 4.844]], "Sb": [[7.112, 10.782, 12.303], [9.188, 12.439, 9.215], [1.913, 4.881, 10.109], [10.884, 11.894, 4.519], [1.7, 5.806, 4.866], [12.43, 5.581, 7.486], [5.13, 12.935, 4.803], [12.518, 9.731, 7.246], [8.334, 1.682, 3.036], [11.739, 2.768, 5.317], [5.923, 7.064, 5.64], [12.621, 5.212, 12.864]], "Si": [[12.269, 0.811, 7.686], [8.539, 9.394, 9.545], [7.14, 6.099, 1.481], [3.591, 2.489, 3.168], [1.303, 3.391, 1.971], [11.757, 10.959, 1.624], [5.566, 8.909, 2.787], [8.143, 6.743, 7.725]], "Te": [[9.741, 0.426, 0.096], [5.874, 0.754, 12.42], [2.171, 8.816, 3.26], [1.042, 10.305, 10.782], [7.732, 0.501, 5.561], [3.348, 9.023, 10.172]]}}, "notes_on_the_results": {"why_null": "Values of r2scan_gap_ev and hse06_gap_ev that aren't known to be sound are left out."}, "run_times": ["the first learned potential's quench at 0.5 K/ps in LAMMPS, 4 melts to a run, 4 runs (399 to 401 atoms): 6,005 to 6,737 s each on 4 vCPUs (AMD EPYC).", "the second learned potential's quench at 0.5 K/ps in LAMMPS, 16 melts to a run: 4,728 s on 16 vCPUs (Intel Xeon).", "the second learned potential's quench of small cells in LAMMPS, 6 cells to a run: 139 s on 8 vCPUs (AMD EPYC).", "r²SCAN-D3 relaxation of the atoms in the DFT code, 6 cells to a run: 246 s on 16 vCPUs (AMD EPYC).", "HSE06 single point, 6 cells to a run: 165 s on 16 vCPUs (Intel Xeon).", "r²SCAN-D3 single point, 6 cells to a run: 88 s on 16 vCPUs (Intel Xeon)."]}